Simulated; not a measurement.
{"material": "amorphous Si₅₉La₂₂Sr₁₉ oxide", "family": "silicate, aluminate and oxynitride glasses", "design": {"Al": 0, "Mg": 0, "Sr": 19, "La": 22, "Y": 0, "Sc": 0, "Ta": 0, "Ti": 0, "nitrogen": 0}, "nominal_atomic_percent": {"Si": 21.85, "La": 8.15, "Sr": 7.04, "O": 62.96}, "method": "One small cell of this glass, which a learned potential quenched from the melt. r²SCAN in the DFT code relaxed the atoms without spin, in a cell whose volume the potential had set, and HSE06 was run on the result. A gap lies between a cell's highest filled and lowest empty levels at Γ, so tail and defect states count. The formation energy is from the elements' crystals and O₂ and N₂ molecules, with no correction. The quench is many orders of magnitude faster than any real melt's, and the glass has no hydrogen or pores, so a deposited film may be denser or lighter. This composition may crystallise or unmix when it is really melted.", "check_against_measurements": "None of these values has been checked against measurements.", "atoms_in_the_cell": {"La": 6, "O": 48, "Si": 17, "Sr": 5}, "shows_crystalline_order": false, "formation_energy_ev_per_atom": -3.181, "r2scan_gap_ev": 4.075, "hse06_gap_ev": 5.297, "relaxation": {"converged": true, "steps": 7, "energy_change_ev": -0.121, "largest_force_left_ev_per_angstrom": 0.042}, "structure_from_the_learned_potential": {"cubic_cell_side_angstrom": 10.445, "positions_angstrom": {"La": [[1.251, 5.275, 2.741], [3.715, 8.31, 2.744], [5.249, 2.327, 7.449], [8.111, 7.175, 3.967], [4.531, 5.948, 7.519], [1.016, 3.845, 6.304]], "O": [[5.929, 6.774, 3.138], [9.815, 4.182, 1.567], [6.12, 5.391, 0.836], [3.985, 7.894, 5.61], [7.565, 4.698, 2.937], [8.213, 1.592, 0.31], [9.025, 9.097, 5.122], [9.55, 4.987, 7.437], [2.213, 9.582, 1.16], [8.839, 6.772, 10.145], [2.599, 4.005, 4.385], [1.543, 1.336, 7.107], [1.141, 2.943, 9.068], [0.996, 0.343, 9.591], [3.282, 6.883, 9.329], [9.516, 1.652, 8.16], [4.666, 0.035, 6.063], [2.152, 6.095, 6.531], [5.466, 10.401, 3.51], [5.814, 1.34, 1.21], [8.677, 2.216, 2.888], [7.785, 5.781, 5.62], [9.947, 7.038, 2.229], [10.346, 8.726, 0.152], [4.446, 2.13, 4.642], [2.763, 4.418, 10.438], [1.448, 8.602, 6.411], [8.438, 8.748, 7.709], [3.627, 1.912, 9.413], [7.729, 0.631, 6.456], [6.372, 2.828, 9.375], [2.982, 6.466, 1.552], [6.871, 5.383, 8.04], [3.308, 3.91, 7.891], [6.22, 0.252, 9.274], [2.933, 10.336, 4.023], [5.417, 9.177, 1.186], [10.29, 0.468, 1.626], [5.053, 8.468, 7.911], [7.744, 10.259, 2.155], [6.569, 8.75, 5.751], [9.959, 4.408, 4.121], [1.977, 7.232, 4.097], [4.91, 4.277, 5.829], [4.937, 4.294, 3.108], [0.924, 6.32, 0.039], [9.855, 2.126, 5.607], [7.702, 3.212, 6.783]], "Si": [[8.769, 1.055, 1.751], [2.58, 6.058, 0.043], [10.061, 7.181, 0.637], [8.006, 9.431, 6.334], [4.214, 3.77, 4.465], [7.983, 4.902, 6.935], [8.993, 3.847, 2.92], [8.739, 1.914, 6.72], [2.76, 3.249, 9.281], [4.29, 0.547, 4.504], [0.785, 10.024, 0.596], [6.102, 10.387, 1.999], [6.63, 1.487, 10.201], [5.067, 8.901, 6.38], [6.056, 5.298, 2.417], [2.293, 7.471, 5.671], [0.689, 1.475, 8.451]], "Sr": [[10.409, 7.314, 8.001], [6.951, 8.259, 9.593], [0.709, 0.027, 5.07], [3.766, 9.924, 9.644], [8.02, 4.469, 10.144]]}}, "structure_relaxed_by_dft": {"cubic_cell_side_angstrom": 10.445, "positions_angstrom": {"La": [[1.284, 5.212, 2.692], [3.766, 8.244, 2.763], [5.268, 2.346, 7.461], [8.128, 7.178, 3.924], [4.533, 5.949, 7.525], [0.993, 3.834, 6.249]], "O": [[5.945, 6.749, 3.107], [9.838, 4.167, 1.592], [6.162, 5.289, 0.85], [3.993, 7.875, 5.642], [7.602, 4.698, 2.987], [8.179, 1.634, 0.325], [9.004, 9.121, 5.106], [9.549, 4.947, 7.464], [2.19, 9.596, 1.132], [8.828, 6.781, 10.161], [2.603, 3.964, 4.376], [1.507, 1.357, 7.084], [1.138, 2.952, 9.074], [0.955, 0.352, 9.569], [3.272, 6.863, 9.303], [9.504, 1.684, 8.128], [4.632, 0.029, 6.079], [2.148, 6.069, 6.512], [5.455, 10.382, 3.519], [5.795, 1.357, 1.23], [8.688, 2.219, 2.902], [7.887, 5.837, 5.635], [9.968, 7.021, 2.235], [10.303, 8.744, 0.159], [4.446, 2.12, 4.658], [2.734, 4.424, 0.013], [1.426, 8.569, 6.379], [8.435, 8.775, 7.696], [3.612, 1.911, 9.442], [7.695, 0.634, 6.471], [6.351, 2.872, 9.391], [3.011, 6.477, 1.531], [6.859, 5.372, 8.004], [3.335, 3.907, 7.927], [6.203, 0.296, 9.277], [2.937, 10.313, 4.033], [5.432, 9.181, 1.203], [10.272, 0.498, 1.596], [5.044, 8.496, 7.941], [7.734, 10.275, 2.15], [6.548, 8.749, 5.77], [10.01, 4.393, 4.137], [2.025, 7.191, 4.081], [4.907, 4.29, 5.827], [4.94, 4.279, 3.114], [0.925, 6.337, 0.037], [9.836, 2.084, 5.583], [7.691, 3.215, 6.756]], "Si": [[8.754, 1.081, 1.752], [2.577, 6.07, 0.032], [10.061, 7.188, 0.642], [7.987, 9.439, 6.316], [4.22, 3.76, 4.469], [7.996, 4.907, 6.929], [9.017, 3.847, 2.946], [8.716, 1.91, 6.687], [2.751, 3.252, 9.302], [4.285, 0.537, 4.513], [0.76, 10.035, 0.576], [6.091, 10.409, 2.011], [6.594, 1.531, 10.222], [5.054, 8.91, 6.409], [6.084, 5.253, 2.422], [2.289, 7.441, 5.658], [0.668, 1.502, 8.439]], "Sr": [[10.387, 7.319, 7.966], [6.999, 8.32, 9.595], [0.708, 0.017, 5.07], [3.778, 9.953, 9.692], [8.104, 4.449, 10.132]]}}, "run_times": ["a learned potential's quench at 7 K/ps in LAMMPS, 4 melts to a run, 4 runs (397 to 402 atoms): 3,470 to 3,765 s each on 4 vCPUs (AMD EPYC).", "a learned potential's quench of 6 small cells in LAMMPS (81 atoms): 220 s on 4 vCPUs (AMD EPYC).", "r²SCAN relaxation, 6 runs (76 to 81 atoms): 27 to 76 s each on 16 vCPUs (AMD EPYC).", "r²SCAN single point, 6 runs (76 to 81 atoms): 6 to 21 s each on 16 vCPUs (AMD EPYC, Intel Xeon).", "HSE06 single point, 6 runs (76 to 81 atoms): 12 to 27 s each on 16 vCPUs (AMD EPYC, Intel Xeon)."]}